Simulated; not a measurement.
{"series": "On the (110) face of a rutile dioxide, NbCl₅ converts the oxide: a metal atom leaves with Cl ligands, and the rest of the reagent stays", "what_changes": "the compound", "about": "These values are gathered from the members' own records, and the series may have further members that aren't given here. A pair of members is compared in the methods that have both. The methods disagree on it if two put it in opposite orders, each by more than any stated margin, and it's otherwise too close to tell if one is within that margin. Signs are counted likewise. A percentage is null where the mean size is within the margin. Agreement between methods doesn't show that they're right.", "quantities": [{"quantity": "the energy of the conversion, in eV", "methods_and_checks": ["A model of a step in thermal atomic layer etching. Materials and reagents are varied systematically, so this pair needn't be a known or workable etch. Each value is the energy of its equation's right side less the left, so a large positive one is a very unfavourable step. What isn't in square brackets is a gas. Each gas is the one written molecule, though some would condense or form dimers, as those of Al and Ga do strongly. A conversion counts from the free reagent and the bare surface, so it includes the binding of all that stays. The merely adsorbed reagent may lie far lower, so a negative value doesn't show that the oxide is etched. Plane-wave PAW DFT, with no zero-point terms. Learned potentials proposed the structures, r²SCAN+rVV10 converged them, and any other method is a single point on those. RPBE has no dispersion term, so can put a state that dispersion binds, as it does a large adsorbed molecule, far too high. This sort of step hasn't been checked against measurements on surfaces. With two or more ligands on the atom, one search alone can miss a far lower form. "], "members": [{"member": "SnO₂", "note": "[surface] + NbCl₅ → [converted surface, 1 Cl] + SnCl₄. In the converted surface, 1 of the surface's own O has changed site. That state's energy includes this, on which the methods can differ much. Its own record lists a doubt.", "r²SCAN+rVV10": -1.95, "HSE06-D3(BJ)": -2.28, "rev-vdW-DF2": -1.92, "RPBE": -1.83, "ωB97M-V": -2.49}, {"member": "TiO₂", "note": "[surface] + NbCl₅ → [converted surface, 1 Cl] + TiCl₄. Its own record lists a doubt.", "r²SCAN+rVV10": -0.79, "HSE06-D3(BJ)": -0.88, "rev-vdW-DF2": -0.71, "RPBE": -0.36, "ωB97M-V": -0.93}], "agreement": {"margin": 0.03, "all methods but RPBE": {"on_each_member's_sign": {"agree": 2, "disagree": 0}, "on_each_pair's_order": {"agree": 1, "disagree": 0}}, "all methods": {"on_each_member's_sign": {"agree": 2, "disagree": 0}, "on_each_pair's_order": {"agree": 1, "disagree": 0}}, "HSE06-D3(BJ) against r²SCAN+rVV10": {"on_each_member's_sign": {"agree": 2, "disagree": 0}, "on_each_pair's_order": {"agree": 1, "disagree": 0}, "mean_difference": -0.21, "mean_absolute_difference_as_percent_of_the_mean_size": 15.3, "mean_absolute_difference_in_changes_between_members_as_percent_of_their_mean_size": 20.7}, "rev-vdW-DF2 against r²SCAN+rVV10": {"on_each_member's_sign": {"agree": 2, "disagree": 0}, "on_each_pair's_order": {"agree": 1, "disagree": 0}, "mean_difference": 0.055, "mean_absolute_difference_as_percent_of_the_mean_size": 4.0, "mean_absolute_difference_in_changes_between_members_as_percent_of_their_mean_size": 4.3}, "ωB97M-V against r²SCAN+rVV10": {"on_each_member's_sign": {"agree": 2, "disagree": 0}, "on_each_pair's_order": {"agree": 1, "disagree": 0}, "mean_difference": -0.34, "mean_absolute_difference_as_percent_of_the_mean_size": 24.8, "mean_absolute_difference_in_changes_between_members_as_percent_of_their_mean_size": 34.5}, "RPBE against r²SCAN+rVV10": {"on_each_member's_sign": {"agree": 2, "disagree": 0}, "on_each_pair's_order": {"agree": 1, "disagree": 0}, "mean_difference": 0.275, "mean_absolute_difference_as_percent_of_the_mean_size": 20.1, "mean_absolute_difference_in_changes_between_members_as_percent_of_their_mean_size": 26.7}}}]}